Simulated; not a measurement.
{"subject": "Diffusion of N along the Σ7 (321)[-111] symmetric tilt boundary of Mo (bcc)", "series": ["Solutes and the host's own atoms diffusing along the Σ7 (321)[-111] symmetric tilt boundary of Mo (bcc), in which the moving element changes", "Diffusion of N along grain boundaries of Mo (bcc), in which the boundary changes", "Diffusion of N along the Σ7 (321)[-111] symmetric tilt boundary of metals, in which the host changes"], "method": "Plane-wave PAW r²SCAN, at a cutoff of 510 eV, with no spin–orbit coupling, zero-point energy, tunnelling or entropy. The periodic cell has 150 sites and one defect, 9.3 Å from its images. Its size is fixed, as are the atoms at its second boundary, 12.9 Å away. The perfect crystal's cell has 128 sites, and meshes that are about as dense. A learned potential proposed the defect's forms and the hops between them, some of several atoms at once, within about 4.5 Å of the boundary. An optimiser of ours then relaxed on r²SCAN's forces the forms that might be lowest, and the forms and saddles of the lowest routes, aiming at 0.03 eV/Å, on 4 k-points and with a Gaussian smearing of 0.25 eV. Those runs had no spin. Hops in which atoms pass from site to site in a ring round the cell were left out. Each relaxed hop was traced from end to end, in steps that move no atom by more than about 1 Å, so a short one may have no points but its ends and its top. No frequencies were calculated. Each energy is a single point on 26 k-points, with a search for lower electronic states, extrapolated from a smearing of 0.15 eV. There the program solves a few k-points and interpolates to the rest, and the search's trials take a coarser mesh. The other methods are such single points on r²SCAN's deciding structures, on 26 k-points, scaled to their own volume of Mo: PBEsol (480 eV, lengths × 0.9932) and RPBE (480 eV, lengths × 1.008). Lengths, charges and moments are r²SCAN's. A route is a chain of hops that carries N on without end, at least partly along the named direction, and its migration barrier is its highest point over that defect's lowest form. Each activation energy counts from the lowest state in its own cell, so where the boundary binds the mover it can have a higher one than the crystal and still carry more. An activation energy adds the cost of forming that defect from the lowest state of N in the same cell, with the host's atoms taken from or given to the perfect crystal. N was made to travel only as an interstitial.", "known_errors": "In random cases without a gap, a second search, twice as hard and on another potential, changed the easiest direction's value by 0.03 eV on average (2% of the mean value), and by over 0.1 eV in 4 of 32, and the other direction's by 0.02 eV on average (1% of the mean value), and by over 0.1 eV in 3 of 32. In tests, mostly of metals' grain boundaries, a new search in a cell of about twice the area changed the easiest direction's value by 0.15 eV on average (8% of the mean value), and by over 0.1 eV in 7 of 12, and the other direction's by 0.13 eV on average (6% of the mean value), and by over 0.1 eV in 3 of 11. One ordered boundary or interface at 0 K isn't a real one, which is more disordered and has many routes.", "lab_check": "This sort missed its lab check, of activation energies in metals. Differences between guests in one metal were off by 0.41 eV, or 148% of their measured size. Differences between metals' self-diffusion were off by 0.50 eV, or 54% of their measured size. Most guests' measurements are of the triple product, which includes segregation, and were compared with the route's top over the guest in the perfect crystal. The median of three of our higher-energy boundaries stood for a polycrystal. Each was taken in its easiest direction, though a real polycrystal needs the harder ones too.", "clean_boundary": {"method": "r²SCAN", "crystal": "bcc", "sigma": 7, "disorientation_deg": 38.21, "energy_J_m2": 1.988, "excess_volume_A": 0.24, "work_of_separation_J_m2": 4.53, "roomiest_hole_radius_A": 2.08, "roomiest_hole_radius_in_the_bulk_A": 1.76, "repeat_in_coincidence_cells": 1, "found_by": "A search of 2,444 trials on interatomic potentials, ranked by the learned PET-MAD, varied the grains' slide, the boundary's number of atoms and its repeat, at the crystal's composition. r²SCAN relaxed the lowest candidates, and this is the lowest of those that ended soundly, or the simplest that ties with it."}, "in_the_perfect_crystal": [{"defect": "N on a site", "searched": {"PET-MAD": {"starts": 5, "forms": 1}, "r²SCAN": {"forms": 1}}, "forms": [{"form": "A", "N": {"neighbours_A": {"Mo": [2.03, 2.12, 2.12, 2.12, 2.12]}, "next_atom_beyond_those_A": 3.45, "Voronoi_volume_A3": 12.8, "from_the_nearest_Mo_site_A": 1.37, "Bader_charge_e": -1.41}, "over_the_lowest_form_eV": {"r²SCAN": 0.0}}], "lowest_form_over_the_lowest_state_of_N_here_eV": {"r²SCAN": 1.05, "PBEsol": 0.96, "RPBE": 0.87}}, {"defect": "N as an interstitial", "searched": {"PET-MAD": {"starts": 18, "forms": 1, "paths": 10}, "r²SCAN": {"forms": 1, "paths": 1}}, "forms": [{"form": "A", "N": {"neighbours_A": {"Mo": [1.93, 1.93, 2.19, 2.19, 2.19, 2.19]}, "next_atom_beyond_those_A": 3.54, "Voronoi_volume_A3": 9.2, "Bader_charge_e": -1.54}, "over_the_lowest_form_eV": {"r²SCAN": 0.0}}], "lowest_form_over_the_lowest_state_of_N_here_eV": {"r²SCAN": 0.0, "PBEsol": 0.0, "RPBE": 0.0}, "main_hops": [{"hop": 1, "between_forms": ["A", "A"], "atoms_that_move_A": [["N", 1.57]], "N_at_the_top": {"neighbours_A": {"Mo": [1.95, 1.95, 1.95, 1.95]}, "next_atom_beyond_those_A": 2.87, "Voronoi_volume_A3": 10.0, "Bader_charge_e": -1.44}, "top_over_its_two_ends_eV": {"r²SCAN": [0.79, 0.79]}, "top_over_the_lowest_form_eV": {"r²SCAN": 0.79}}], "lowest_route_in_any_direction": {"hops_in_a_repeat": 2, "repeat_A": 3.15, "highest_hop": 1, "migration_barrier_eV": {"r²SCAN": 0.79, "PBEsol": 0.79, "RPBE": 0.68}}}], "at_the_boundary": [{"defect": "N on a site", "searched": {"PET-MAD": {"starts": 26, "forms": 13}, "r²SCAN": {"forms": 4}}, "forms": [{"form": "A", "N": {"height_A": 0.62, "neighbours_A": {"Mo": [2.03, 2.07, 2.09, 2.11, 2.13]}, "next_atom_beyond_those_A": 3.47, "Voronoi_volume_A3": 11.9, "from_the_nearest_Mo_site_A": 1.26, "Bader_charge_e": -1.46}, "over_the_lowest_form_eV": {"r²SCAN": 0.0}}], "lowest_form_over_the_lowest_state_of_N_here_eV": {"r²SCAN": 0.68, "PBEsol": 0.63, "RPBE": 0.6}}, {"defect": "N as an interstitial", "searched": {"PET-MAD": {"starts": 131, "forms": 39, "paths": 468}, "r²SCAN": {"forms": 16, "paths": 15, "further_tops_looked_at": 7}}, "forms": [{"form": "A", "N": {"height_A": 0.63, "neighbours_A": {"Mo": [2.04, 2.07, 2.08, 2.09, 2.12, 2.17]}, "next_atom_beyond_those_A": 3.27, "Voronoi_volume_A3": 9.3, "Bader_charge_e": -1.56}, "over_the_lowest_form_eV": {"r²SCAN": 0.0}}, {"form": "B", "N": {"height_A": 0.45, "neighbours_A": {"Mo": [2.07, 2.08, 2.12, 2.32, 2.36, 2.4]}, "next_atom_beyond_those_A": 3.03, "Voronoi_volume_A3": 11.4, "Bader_charge_e": -1.44}, "over_the_lowest_form_eV": {"r²SCAN": 0.03}}, {"form": "C", "N": {"height_A": 0.92, "neighbours_A": {"Mo": [2.04, 2.04, 2.13, 2.15, 2.26]}, "next_atom_beyond_those_A": 2.73, "Voronoi_volume_A3": 11.1, "Bader_charge_e": -1.47}, "over_the_lowest_form_eV": {"r²SCAN": 0.07}}, {"form": "D", "N": {"height_A": 0.78, "neighbours_A": {"Mo": [2.02, 2.04, 2.08, 2.09, 2.1]}, "next_atom_beyond_those_A": 3.02, "Voronoi_volume_A3": 11.0, "Bader_charge_e": -1.46}, "over_the_lowest_form_eV": {"r²SCAN": 0.14}}, {"form": "E", "N": {"height_A": 1.26, "neighbours_A": {"Mo": [2.0, 2.02, 2.1, 2.11, 2.12, 2.2]}, "next_atom_beyond_those_A": 3.4, "Voronoi_volume_A3": 9.2, "Bader_charge_e": -1.54}, "over_the_lowest_form_eV": {"r²SCAN": 0.43}}, {"form": "F", "N": {"height_A": 1.01, "neighbours_A": {"Mo": [1.98, 2.01, 2.09, 2.13, 2.29]}, "next_atom_beyond_those_A": 2.84, "Voronoi_volume_A3": 11.1, "Bader_charge_e": -1.48}, "over_the_lowest_form_eV": {"r²SCAN": 0.47}}, {"form": "G", "N": {"height_A": 1.93, "neighbours_A": {"Mo": [1.97, 1.97, 2.12, 2.16, 2.18, 2.24]}, "next_atom_beyond_those_A": 3.45, "Voronoi_volume_A3": 9.4, "Bader_charge_e": -1.55}, "over_the_lowest_form_eV": {"r²SCAN": 1.07}}], "lowest_form_over_the_lowest_state_of_N_here_eV": {"r²SCAN": 0.0, "PBEsol": 0.0, "RPBE": 0.0}, "main_hops": [{"hop": 1, "between_forms": ["C", "D"], "atoms_that_move_A": [["N", 1.73]], "N_at_the_top": {"height_A": 0.57, "neighbours_A": {"Mo": [2.03, 2.05, 2.08, 2.1, 2.4, 2.57]}, "next_atom_beyond_those_A": 3.16, "Voronoi_volume_A3": 11.0, "Bader_charge_e": -1.46}, "top_over_its_two_ends_eV": {"r²SCAN": [0.2, 0.14]}, "top_over_the_lowest_form_eV": {"r²SCAN": 0.27}}, {"hop": 2, "between_forms": ["C", "D"], "atoms_that_move_A": [["N", 1.7]], "N_at_the_top": {"height_A": 0.72, "neighbours_A": {"Mo": [2.07, 2.11, 2.22, 2.22, 2.28]}, "next_atom_beyond_those_A": 2.58, "Voronoi_volume_A3": 11.2, "Bader_charge_e": -1.45}, "top_over_its_two_ends_eV": {"r²SCAN": [0.42, 0.36]}, "top_over_the_lowest_form_eV": {"r²SCAN": 0.5}}, {"hop": 3, "between_forms": ["C", "F"], "atoms_that_move_A": [["N", 1.1]], "N_at_the_top": {"height_A": 0.88, "neighbours_A": {"Mo": [1.97, 1.98, 2.02, 2.27]}, "next_atom_beyond_those_A": 2.59, "Voronoi_volume_A3": 12.0, "Bader_charge_e": -1.42}, "top_over_its_two_ends_eV": {"r²SCAN": [0.63, 0.23]}, "top_over_the_lowest_form_eV": {"r²SCAN": 0.71}}, {"hop": 4, "between_forms": ["F", "G"], "atoms_that_move_A": [["N", 1.96]], "N_at_the_top": {"height_A": 1.63, "neighbours_A": {"Mo": [1.94, 1.96, 1.99, 2.01]}, "next_atom_beyond_those_A": 2.74, "Voronoi_volume_A3": 10.7, "Bader_charge_e": -1.45}, "top_over_its_two_ends_eV": {"r²SCAN": [1.09, 0.49]}, "top_over_the_lowest_form_eV": {"r²SCAN": 1.56}}, {"hop": 5, "between_forms": ["G", "E"], "atoms_that_move_A": [["N", 1.58]], "N_at_the_top": {"height_A": 1.47, "neighbours_A": {"Mo": [1.94, 1.98, 2.0, 2.2, 2.4]}, "next_atom_beyond_those_A": 2.7, "Voronoi_volume_A3": 10.4, "Bader_charge_e": -1.44}, "top_over_its_two_ends_eV": {"r²SCAN": [0.51, 1.16]}, "top_over_the_lowest_form_eV": {"r²SCAN": 1.58}}, {"hop": 6, "between_forms": ["D", "E"], "atoms_that_move_A": [["N", 2.57]], "N_at_the_top": {"height_A": 0.6, "neighbours_A": {"Mo": [1.89, 1.9, 2.07, 2.1]}, "next_atom_beyond_those_A": 2.51, "Voronoi_volume_A3": 11.0, "Bader_charge_e": -1.45}, "top_over_its_two_ends_eV": {"r²SCAN": [2.03, 1.74]}, "top_over_the_lowest_form_eV": {"r²SCAN": 2.16}}], "lowest_route_along_[-111]": {"hops_in_a_repeat": 2, "repeat_A": {"[-111]": 2.73, "[1-45]": 0.0}, "highest_hop": 2, "migration_barrier_eV": {"r²SCAN": 0.5, "PBEsol": 0.47, "RPBE": 0.49}}, "lowest_route_along_[1-45]": {"hops_in_a_repeat": 5, "repeat_A": {"[-111]": 0.91, "[1-45]": 6.81}, "highest_hop": 6, "migration_barrier_eV": {"r²SCAN": 2.16, "PBEsol": 2.25, "RPBE": 1.98}}}], "result": {"in the perfect crystal": {"carried_in_r²SCAN_by": "N as an interstitial", "activation_energy_eV": {"r²SCAN": 0.79, "PBEsol": 0.79, "RPBE": 0.68}}, "along [-111]": {"carried_in_r²SCAN_by": "N as an interstitial", "activation_energy_eV": {"r²SCAN": 0.5, "PBEsol": 0.47, "RPBE": 0.49}}, "along [1-45]": {"carried_in_r²SCAN_by": "N as an interstitial", "activation_energy_eV": {"r²SCAN": 2.16, "PBEsol": 2.25, "RPBE": 1.98}}, "segregation_energy_eV_negative_if_bound": {"r²SCAN": -1.73, "PBEsol": -1.71, "RPBE": -1.59}, "easiest_top_over_the_lowest_state_in_the_perfect_crystal_eV": {"r²SCAN": -1.24, "PBEsol": -1.24, "RPBE": -1.1}, "easiest_direction_less_the_perfect_crystal_eV": {"r²SCAN": -0.29, "PBEsol": -0.32, "RPBE": -0.19}, "agreement": "The methods agree on the sign. In r²SCAN, PBEsol and RPBE the activation energy is lower along the boundary. They span 0.13 eV, or 41% of the largest.", "with_the_segregation_energy_counted": {"about": "That difference plus the segregation energy is the change in the activation energy of the flux of N, while it's dilute and in equilibrium with the perfect crystal. A strongly bound one soon fills its sites, and then gains less.", "easiest_direction_less_the_perfect_crystal_eV": {"r²SCAN": -2.03, "PBEsol": -2.03, "RPBE": -1.79}, "agreement": "The methods agree on the sign. In r²SCAN, PBEsol and RPBE that flux has a lower activation energy along the boundary. They span 0.24 eV, or 12% of the largest."}, "log10_rates": {"about": "The common logarithm of (kT/h) exp(−E/kT), per second, with that activation energy as E. The prefactor is assumed, and entropies and correlation are left out, so it may be off by a few powers of ten.", "at_100_C": {"easiest direction": {"r²SCAN": 6.1, "PBEsol": 6.5, "RPBE": 6.3, "spread": 0.4}, "perfect crystal": {"r²SCAN": 2.2, "PBEsol": 2.2, "RPBE": 3.7, "spread": 1.5}}, "at_400_C": {"easiest direction": {"r²SCAN": 9.4, "PBEsol": 9.6, "RPBE": 9.5, "spread": 0.2}, "perfect crystal": {"r²SCAN": 7.2, "PBEsol": 7.2, "RPBE": 8.1, "spread": 0.9}}}}, "structures": {"of": "N as an interstitial, at the boundary, relaxed in r²SCAN", "cell_A": [[7.2764, 6.8065, 0.0], [-6.3669, 6.8065, 0.0], [0.0, 0.0, 25.7458]], "boundary_at_z_A": 12.87, "symbols": "Mo Mo Mo Mo Mo Mo Mo Mo Mo Mo Mo Mo Mo Mo Mo Mo Mo Mo Mo Mo Mo Mo Mo Mo Mo Mo Mo Mo Mo Mo Mo Mo Mo Mo Mo Mo Mo Mo Mo Mo Mo Mo Mo Mo Mo Mo Mo Mo Mo Mo Mo Mo Mo Mo Mo Mo Mo Mo Mo Mo Mo Mo Mo Mo Mo Mo Mo Mo Mo Mo Mo Mo Mo Mo Mo Mo Mo Mo Mo Mo Mo Mo Mo Mo Mo Mo Mo Mo Mo Mo Mo Mo Mo Mo Mo Mo Mo Mo Mo Mo Mo Mo Mo Mo Mo Mo Mo Mo Mo Mo Mo Mo Mo Mo Mo Mo Mo Mo Mo Mo Mo Mo Mo Mo Mo Mo Mo Mo Mo Mo Mo Mo Mo Mo Mo Mo Mo Mo Mo Mo Mo Mo Mo Mo Mo Mo Mo Mo Mo Mo N", "lowest_form_A": [[-1.8, 7.96, 0.54], [-2.78, 10.48, 0.94], [-3.6, 8.12, 23.96], [-3.68, 12.5, 25.0], [1.83, 1.16, 0.54], [0.86, 3.67, 0.94], [0.04, 1.31, 23.96], [-0.04, 5.7, 25.0], [0.92, 7.96, 0.54], [-0.05, 10.48, 0.94], [-0.87, 8.12, 23.96], [-0.95, 12.5, 25.0], [3.65, 7.96, 0.54], [2.68, 10.48, 0.94], [1.86, 8.12, 23.96], [1.78, 12.5, 25.0], [6.38, 7.96, 0.54], [5.41, 10.48, 0.94], [4.58, 8.12, 23.96], [4.51, 12.5, 25.0], [-3.65, 12.8, 2.04], [-3.66, 8.49, 2.89], [-1.83, 10.87, 3.63], [-2.75, 13.3, 4.53], [-2.75, 8.94, 5.36], [-3.65, 11.36, 6.18], [-3.65, 6.99, 7.04], [-1.83, 9.41, 7.9], [-2.74, 11.83, 8.68], [-2.74, 7.48, 9.56], [-3.64, 9.86, 10.48], [-1.86, 12.27, 11.08], [-1.66, 7.93, 12.02], [-3.66, 12.49, 13.42], [-2.75, 9.98, 13.9], [-1.7, 7.62, 15.03], [-1.82, 11.95, 15.78], [-3.64, 9.57, 16.53], [-2.72, 7.12, 17.42], [-2.71, 11.49, 18.26], [-1.81, 9.06, 19.08], [-1.81, 13.42, 19.93], [-3.63, 10.99, 20.8], [-2.73, 8.58, 21.58], [-2.73, 12.91, 22.44], [-1.83, 10.54, 23.41], [-0.01, 6.0, 2.04], [-0.02, 1.68, 2.89], [1.81, 4.07, 3.63], [0.88, 6.5, 4.53], [0.89, 2.13, 5.36], [-0.01, 4.55, 6.18], [-0.02, 0.18, 7.04], [1.8, 2.61, 7.9], [0.9, 5.02, 8.69], [0.89, 0.67, 9.54], [-0.0, 3.06, 10.5], [1.77, 5.46, 11.1], [1.8, 1.14, 12.06], [-0.03, 5.72, 13.43], [0.83, 3.23, 13.79], [1.78, 0.85, 14.91], [1.82, 5.15, 15.78], [-0.01, 2.76, 16.5], [0.91, 0.32, 17.43], [0.92, 4.68, 18.26], [1.82, 2.26, 19.08], [1.83, 6.62, 19.94], [0.01, 4.19, 20.8], [0.91, 1.78, 21.58], [0.91, 6.11, 22.44], [1.81, 3.73, 23.41], [-0.92, 12.8, 2.04], [-0.93, 8.49, 2.89], [0.9, 10.87, 3.63], [-0.02, 13.3, 4.53], [-0.02, 8.94, 5.36], [-0.92, 11.36, 6.18], [-0.93, 6.99, 7.04], [0.9, 9.41, 7.89], [-0.02, 11.83, 8.68], [0.01, 7.47, 9.53], [-0.88, 9.88, 10.47], [0.86, 12.29, 11.08], [0.98, 7.93, 12.11], [-0.95, 12.47, 13.41], [0.03, 9.96, 13.83], [0.95, 7.66, 14.94], [0.91, 11.96, 15.78], [-0.9, 9.57, 16.54], [0.04, 7.12, 17.45], [0.01, 11.49, 18.26], [0.92, 9.06, 19.08], [0.92, 13.42, 19.93], [-0.9, 10.99, 20.8], [0.0, 8.58, 21.58], [0.0, 12.91, 22.44], [0.9, 10.54, 23.41], [1.8, 12.8, 2.04], [1.8, 8.49, 2.89], [3.63, 10.87, 3.63], [2.7, 13.31, 4.53], [2.71, 8.94, 5.36], [1.81, 11.36, 6.18], [1.8, 6.99, 7.03], [3.62, 9.42, 7.9], [2.72, 11.83, 8.68], [2.72, 7.48, 9.55], [1.82, 9.88, 10.5], [3.59, 12.25, 11.09], [3.67, 7.92, 12.11], [1.72, 12.46, 13.41], [2.76, 9.99, 13.79], [3.64, 7.65, 14.91], [3.64, 11.94, 15.78], [1.82, 9.57, 16.52], [2.75, 7.12, 17.42], [2.74, 11.48, 18.26], [3.64, 9.06, 19.07], [3.65, 13.42, 19.94], [1.83, 10.99, 20.8], [2.73, 8.58, 21.58], [2.73, 12.91, 22.44], [3.63, 10.54, 23.41], [4.54, 12.8, 2.04], [4.53, 8.49, 2.89], [6.36, 10.87, 3.63], [5.43, 13.3, 4.53], [5.43, 8.94, 5.36], [4.54, 11.36, 6.18], [4.53, 6.99, 7.04], [6.35, 9.42, 7.9], [5.45, 11.83, 8.7], [5.45, 7.49, 9.55], [4.54, 9.86, 10.5], [6.32, 12.26, 11.11], [6.38, 7.91, 12.12], [4.47, 12.57, 13.42], [5.45, 10.01, 13.78], [6.35, 7.65, 14.91], [6.37, 11.94, 15.77], [4.54, 9.56, 16.51], [5.47, 7.13, 17.42], [5.47, 11.48, 18.25], [6.37, 9.06, 19.07], [6.38, 13.42, 19.93], [4.56, 10.99, 20.8], [5.46, 8.58, 21.58], [5.46, 12.91, 22.44], [6.36, 10.53, 23.41], [-3.06, 7.92, 13.5]], "top_of_the_easiest_route_A": [[-1.8, 7.96, 0.54], [-2.78, 10.48, 0.94], [-3.6, 8.12, 23.96], [-3.68, 12.5, 25.0], [1.83, 1.16, 0.54], [0.86, 3.67, 0.94], [0.04, 1.31, 23.96], [-0.04, 5.7, 25.0], [0.92, 7.96, 0.54], [-0.05, 10.48, 0.94], [-0.87, 8.12, 23.96], [-0.95, 12.5, 25.0], [3.65, 7.96, 0.54], [2.68, 10.48, 0.94], [1.86, 8.12, 23.96], [1.78, 12.5, 25.0], [6.38, 7.96, 0.54], [5.41, 10.48, 0.94], [4.58, 8.12, 23.96], [4.51, 12.5, 25.0], [-3.65, 12.83, 2.04], [-3.66, 8.53, 2.89], [-1.82, 10.92, 3.63], [-2.75, 13.37, 4.53], [-2.75, 9.01, 5.36], [-3.65, 11.44, 6.18], [-3.65, 7.08, 7.03], [-1.84, 9.52, 7.91], [-2.74, 11.92, 8.68], [-2.74, 7.62, 9.55], [-3.63, 9.98, 10.55], [-1.86, 12.39, 11.06], [-1.78, 7.93, 12.14], [-3.68, 12.36, 13.37], [-2.69, 9.88, 13.87], [-1.8, 7.5, 14.89], [-1.81, 11.86, 15.76], [-3.63, 9.46, 16.53], [-2.71, 7.03, 17.41], [-2.72, 11.41, 18.25], [-1.81, 8.99, 19.07], [-1.81, 13.36, 19.93], [-3.63, 10.95, 20.8], [-2.72, 8.54, 21.57], [-2.73, 12.89, 22.44], [-1.83, 10.52, 23.41], [-0.01, 6.02, 2.04], [-0.02, 1.72, 2.89], [1.81, 4.11, 3.63], [0.88, 6.56, 4.53], [0.88, 2.21, 5.37], [-0.01, 4.63, 6.18], [-0.02, 0.27, 7.05], [1.81, 2.7, 7.9], [0.9, 5.13, 8.68], [0.9, 0.79, 9.54], [0.07, 3.17, 10.47], [1.79, 5.62, 11.04], [1.85, 1.15, 12.14], [-0.02, 5.44, 13.37], [1.01, 3.01, 13.95], [1.85, 0.7, 14.92], [1.82, 5.05, 15.77], [-0.0, 2.65, 16.53], [0.93, 0.22, 17.42], [0.92, 4.6, 18.25], [1.83, 2.19, 19.07], [1.83, 6.56, 19.93], [0.01, 4.14, 20.8], [0.92, 1.73, 21.58], [0.91, 6.08, 22.44], [1.81, 3.72, 23.41], [-0.92, 12.83, 2.04], [-0.93, 8.53, 2.89], [0.9, 10.92, 3.64], [-0.03, 13.37, 4.53], [-0.02, 9.01, 5.37], [-0.92, 11.43, 6.19], [-0.92, 7.08, 7.03], [0.89, 9.51, 7.92], [-0.01, 11.92, 8.68], [0.0, 7.63, 9.54], [-0.9, 9.96, 10.56], [0.85, 12.4, 11.06], [0.94, 7.92, 12.15], [-0.93, 12.38, 13.38], [0.02, 9.88, 13.87], [0.9, 7.51, 14.9], [0.92, 11.86, 15.76], [-0.91, 9.47, 16.52], [0.02, 7.04, 17.41], [0.01, 11.41, 18.25], [0.91, 8.99, 19.07], [0.92, 13.37, 19.93], [-0.9, 10.95, 20.8], [0.0, 8.54, 21.57], [-0.0, 12.89, 22.44], [0.9, 10.52, 23.41], [1.8, 12.83, 2.04], [1.8, 8.53, 2.89], [3.63, 10.92, 3.63], [2.7, 13.37, 4.53], [2.7, 9.01, 5.37], [1.81, 11.44, 6.19], [1.81, 7.08, 7.04], [3.62, 9.52, 7.92], [2.71, 11.91, 8.68], [2.74, 7.63, 9.57], [1.84, 9.97, 10.58], [3.54, 12.45, 11.04], [3.67, 7.91, 12.17], [1.81, 12.37, 13.38], [2.74, 9.88, 13.89], [3.63, 7.52, 14.93], [3.65, 11.85, 15.76], [1.81, 9.46, 16.52], [2.74, 7.03, 17.42], [2.74, 11.41, 18.25], [3.64, 9.0, 19.07], [3.65, 13.37, 19.93], [1.83, 10.95, 20.8], [2.73, 8.54, 21.57], [2.73, 12.89, 22.44], [3.63, 10.52, 23.41], [4.53, 12.83, 2.04], [4.53, 8.53, 2.9], [6.36, 10.92, 3.63], [5.43, 13.37, 4.53], [5.43, 9.01, 5.37], [4.53, 11.43, 6.18], [4.53, 7.08, 7.05], [6.34, 9.52, 7.93], [5.43, 11.93, 8.66], [5.45, 7.62, 9.57], [4.59, 10.01, 10.69], [6.31, 12.46, 11.01], [6.41, 7.92, 12.15], [4.52, 12.36, 13.34], [5.44, 9.86, 13.94], [6.36, 7.52, 14.92], [6.37, 11.85, 15.78], [4.54, 9.46, 16.56], [5.47, 7.03, 17.42], [5.47, 11.41, 18.26], [6.38, 8.99, 19.08], [6.38, 13.37, 19.93], [4.56, 10.95, 20.8], [5.46, 8.54, 21.57], [5.46, 12.89, 22.44], [6.36, 10.52, 23.41], [-1.17, 3.89, 12.16]]}, "run_times": ["search for forms and paths on the learned potential PET-MAD, 20 runs (128 to 151 atoms): 1 to 2,032 s each on 8 vCPUs (AMD EPYC, AMD EPYC 9755, Intel Xeon).", "search for forms and paths on the learned potential PET-MAD, 3 runs (150 to 151 atoms): 17 to 4,168 s each on 16 vCPUs (AMD EPYC, Intel Xeon 6975P-C).", "r²SCAN relaxations of forms, paths and saddles in the DFT code, 38 runs (150 to 151 atoms): 171 to 2,650 s each on 16 vCPUs (AMD EPYC, Intel Xeon).", "force constants on the learned potential PET-MAD, from which DFT's optimiser starts (150 atoms): 35 s on 8 vCPUs (AMD EPYC 9755).", "r²SCAN relaxations of forms, paths and saddles in the DFT code, 9 runs (150 to 151 atoms): 12 to 54 s each on one H100.", "r²SCAN single point, with a search for lower electronic states, in the DFT code, 7 runs (128 to 151 atoms): 36 to 55 s each on one H100.", "PBEsol stresses of the perfect crystal, for its lattice, in the DFT code (1 atoms): 5 s on 16 vCPUs (AMD EPYC).", "PBEsol single point, with a search for lower electronic states, in the DFT code, 9 runs (128 to 151 atoms): 26 to 46 s each on one H100.", "RPBE stresses of the perfect crystal, for its lattice, in the DFT code (1 atoms): 4 s on 16 vCPUs (AMD EPYC).", "RPBE single point, with a search for lower electronic states, in the DFT code, 9 runs (128 to 151 atoms): 18 to 32 s each on one H100.", "r²SCAN single point, with a search for lower electronic states, in the DFT code, 12 runs (128 to 151 atoms): 387 to 2,678 s each on 16 vCPUs (AMD EPYC, Intel Xeon, Intel Xeon Platinum 8488C).", "r²SCAN relaxations of forms, paths and saddles in the DFT code, 3 runs (128 to 129 atoms): 866 to 1,011 s each on 8 vCPUs (Intel Xeon).", "PBEsol single point, with a search for lower electronic states, in the DFT code (128 atoms): 217 s on 16 vCPUs (AMD EPYC).", "RPBE single point, with a search for lower electronic states, in the DFT code (128 atoms): 160 s on 16 vCPUs (AMD EPYC)."]}